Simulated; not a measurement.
{"series": "Adsorption of SiMe3(NMe2) on NHx-ended nitrides, beyond DFT", "what_changes": "the nitride", "about": "These values are gathered from the members' own records, and the series may have further members that aren't given here. A pair of members is compared in the methods that have both. The methods disagree on it if two put it in opposite orders, each by more than any stated margin, and it's otherwise too close to tell if one is within that margin. Signs are counted likewise. A percentage is null where the mean size is within the margin. Agreement between methods doesn't show that they're right.", "quantities": [{"quantity": "adsorption energy, in eV", "methods_and_checks": ["Plane-wave PAW DFT, with one adsorbate in a periodic slab's cell. A learned potential proposed the poses, r²SCAN+rVV10 relaxed the best, and the other functionals took its lowest structure, which they relaxed again on metals and left as it was elsewhere, so another form may be lower in them. Each value is for the lowest structure found in which the adsorbate stays whole, counted from the clean slab and the free adsorbate, and is negative for binding. A member that reacted in every start, or in effect in its lowest structure, is missing. Reactions weren't searched for and no barrier was calculated, so a member with no remark on a lower product may be only metastable too. Members can also differ in their cell, as each one's coverage shows, and unlike surfaces in their slab's thickness and in how fully they're ended. The methods beyond DFT are single points on r²SCAN+rVV10's structures. The RPA takes the whole slab and PBEsol's orbitals, and rSE adds renormalised single excitations. A CCSD(T)-corrected value is RPA+rSE's on the slab, or failing that r²SCAN+rVV10's, plus CCSD(T)'s difference from it on a capped cluster."], "members": [{"member": "β-Si₃N₄(0001) with 6.0 NH₂ and 6.0 NH per nm²", "note": "0.7 per nm²; hydrogen-bonded; in r²SCAN+rVV10 its class is unchecked against measurements; in CCSD(T) its class is unchecked against measurements", "CCSD(T)-corrected": -0.46, "RPA+rSE": -0.49, "RPA": -0.36, "r²SCAN+rVV10": -0.54, "rev-vdW-DF2": -0.5, "RPBE-D3": -0.57, "HSE06-D3": -0.62, "ωB97M-V": -0.57}, {"member": "TiN(111), with a full layer of NH in the places of the next N", "note": "1.1 per nm²; hydrogen-bonded; in r²SCAN+rVV10 its class is unchecked against measurements; in RPA its class is unchecked against measurements", "RPA": -0.51, "r²SCAN+rVV10": -0.66, "rev-vdW-DF2": -0.59, "vdW-DF2": -0.6}], "agreement": {"margin": 0.05, "all methods": {"on_each_member's_sign": {"agree": 2, "disagree": 0}, "on_each_pair's_order": {"agree": 1, "disagree": 0}}, "r²SCAN+rVV10 against RPA": {"on_each_member's_sign": {"agree": 2, "disagree": 0}, "on_each_pair's_order": {"agree": 1, "disagree": 0}, "mean_difference": -0.165, "mean_absolute_difference_as_percent_of_the_mean_size": 37.9, "mean_absolute_difference_in_changes_between_members_as_percent_of_their_mean_size": 20.0}, "rev-vdW-DF2 against RPA": {"on_each_member's_sign": {"agree": 2, "disagree": 0}, "on_each_pair's_order": {"agree": 1, "disagree": 0}, "mean_difference": -0.11, "mean_absolute_difference_as_percent_of_the_mean_size": 25.3, "mean_absolute_difference_in_changes_between_members_as_percent_of_their_mean_size": 40.0}}}]}